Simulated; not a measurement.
{"series": "Adsorption of AlCl3 on bare Al₂O₃", "what_changes": "its form and face", "about": "These values are gathered from the members' own records, and the series may have further members that aren't given here. A pair of members is compared in the methods that have both. The methods disagree on it if two put it in opposite orders, each by more than any stated margin, and it's otherwise too close to tell if one is within that margin. Signs are counted likewise. A percentage is null where the mean size is within the margin. Agreement between methods doesn't show that they're right.", "quantities": [{"quantity": "adsorption energy, in eV", "methods_and_checks": ["Plane-wave PAW DFT, with one adsorbate in a periodic slab's cell. A learned potential proposed the poses, r²SCAN+rVV10 relaxed the best, and the other functionals took its lowest structure, which they relaxed again on metals and left as it was elsewhere, so another form may be lower in them. Each value is for the lowest structure found in which the adsorbate stays whole, counted from the clean slab and the free adsorbate, and is negative for binding. A member that reacted in every start, or in effect in its lowest structure, is missing. Reactions weren't searched for and no barrier was calculated, so a member with no remark on a lower product may be only metastable too. Members can also differ in their cell, as each one's coverage shows, and unlike surfaces in their slab's thickness and in how fully they're ended."], "members": [{"member": "bare α-Al₂O₃(0001)", "note": "0.7 per nm²; Al bonded to the surface's O at 1.88 Å; counted from the monomer, though its vapour can be largely dimers; its class is unchecked against measurements", "r²SCAN+rVV10": -5.7, "rev-vdW-DF2": -5.29, "RPBE-D3": -5.08, "HSE06-D3": -5.88, "ωB97M-V": -5.67}, {"member": "bare α-Al₂O₃(1-102)", "note": "0.8 per nm²; Al bonded to the surface's O at 1.84 Å; counted from the monomer, though its vapour can be largely dimers; its class is unchecked against measurements", "r²SCAN+rVV10": -3.64, "rev-vdW-DF2": -3.24, "RPBE-D3": -3.02, "HSE06-D3": -3.92, "ωB97M-V": -3.72}, {"member": "bare amorphous Al₂O₃", "note": "0.9 per nm²; Al bonded to the surface's O at 1.82 Å, with 1 Al–Cl bond much stretched, with 2 Al–O bonds of the slab opened; counted from the monomer, though its vapour can be largely dimers; its class is unchecked against measurements; its own record has a doubt. ", "r²SCAN+rVV10": -3.54, "rev-vdW-DF2": -3.3, "RPBE-D3": -3.15, "HSE06-D3": -3.62, "ωB97M-V": -3.52}], "agreement": {"margin": 0.05, "all methods": {"on_each_member's_sign": {"agree": 3, "disagree": 0}, "on_each_pair's_order": {"agree": 2, "disagree": 1}}, "rev-vdW-DF2 against r²SCAN+rVV10": {"on_each_member's_sign": {"agree": 3, "disagree": 0}, "on_each_pair's_order": {"agree": 2, "disagree": 1}, "mean_difference": 0.35, "mean_absolute_difference_as_percent_of_the_mean_size": 8.2, "mean_absolute_difference_in_changes_between_members_as_percent_of_their_mean_size": 7.9}, "RPBE-D3 against r²SCAN+rVV10": {"on_each_member's_sign": {"agree": 3, "disagree": 0}, "on_each_pair's_order": {"agree": 2, "disagree": 1}, "mean_difference": 0.543, "mean_absolute_difference_as_percent_of_the_mean_size": 12.7, "mean_absolute_difference_in_changes_between_members_as_percent_of_their_mean_size": 10.6}, "HSE06-D3 against r²SCAN+rVV10": {"on_each_member's_sign": {"agree": 3, "disagree": 0}, "on_each_pair's_order": {"agree": 3, "disagree": 0}, "mean_difference": -0.18, "mean_absolute_difference_as_percent_of_the_mean_size": 4.2, "mean_absolute_difference_in_changes_between_members_as_percent_of_their_mean_size": 9.3}, "ωB97M-V against r²SCAN+rVV10": {"on_each_member's_sign": {"agree": 3, "disagree": 0}, "on_each_pair's_order": {"agree": 3, "disagree": 0}, "mean_difference": -0.01, "mean_absolute_difference_as_percent_of_the_mean_size": 1.0, "mean_absolute_difference_in_changes_between_members_as_percent_of_their_mean_size": 5.1}}}]}